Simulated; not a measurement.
{"formula": "Fr4RuO4", "space_group": "I4/m", "property": "orbital make-up of the electronic states", "method": {"name": "r²SCAN+rVV10, with Löwdin's projections of the states", "program": "our DFT code", "known_error": "In our tests on 61 crystals, our DFT code and VASP agreed within 0.05 eV on a centre and 1 point on a share nine times in ten, but another choice of orbitals often changes a share by 10 to 60% of itself, and typically moves a centre by 0.1 eV, or by 0.3 for an early metal's d and 0.7 for a metal's p."}, "notes": ["Our DFT code projects the states on free atoms' orbitals, made orthogonal by Löwdin's method, and our own script averages over energy, so counts and shares are approximate.", "A shell's centre is the mean energy of the middle 80% of its filled states, over all its element's atoms, and its marks are the means around their 10% and 90% points. Its count includes its share of the bonds, so a formally empty shell has one too.", "What a shell has below the lowest energy that is counted, as in the 2s bands of N, O and F, is left out, so its count can be short.", "Energies are from the valence-band top, and states are counted down to −12 eV. A shell may have gaps between its marks, so its centre is a mean and needn't be a level. Weight in a distant band can pull a mark far out, and the centre too.", "The shares of the highest filled and the lowest empty state are means over any states that are degenerate with them. Those within 0.3 eV can differ, since a flatter band nearby can outweigh that state.", "The rest of the states lies in shells that aren't named, such as most elements' outer s, or in no orbital, as between the atoms. Most metals' empty p shells aren't projected on, so their neighbours' counts and shares take in part of that weight.", "The values leave out spin–orbit coupling.", "The remaining notes are on the crystal's structure and ground state.", "Nearly all the compounds of Fr from which the hull is built are copies of like elements' compounds, so a missing competing phase is likelier than usual.", "Without a U, the gap in r²SCAN+rVV10 of a compound with moments on an open d shell can be several times too narrow.", "The magnetic orders were compared without spin–orbit coupling, which is strong on Ru, and can change which is lowest.", "r²SCAN+rVV10 can choose the wrong magnetic order, or give one to a crystal that really has none."], "structure": {"cell": {"a": 8.742, "c": 5.991}, "sites": [["Fr", "8h", 0.2017, 0.3927, 0], ["Ru", "2a", 0, 0, 0], ["O", "8h", 0.0667, 0.7934, 0]], "relaxed_in": "r²SCAN+rVV10", "starting_structure": "a guess, made by putting other elements into another crystal's structure, with its cell estimated from like compounds, by learned potentials and a fit to DFT's volumes"}, "values": {"filled_shells": {"Ru 4d": {"electrons_per_atom": 6.0, "centre_eV": -3.05, "lower_mark_eV": -5.2, "upper_mark_eV": -0.2}, "O 2p": {"electrons_per_atom": 5.1, "centre_eV": -2.61, "lower_mark_eV": -5.3, "upper_mark_eV": -1.0}}, "shares_within_0.3_eV_of_the_valence_band_top_percent": {"O 2p": 51, "Ru 4d": 45, "the rest": 5}, "shares_within_0.3_eV_of_the_conduction_band_bottom_percent": {"Ru 4d": 46, "O 2p": 45, "the rest": 9}, "shares_of_the_highest_filled_state_percent": {"O 2p": 53, "Ru 4d": 43, "the rest": 4}, "shares_of_the_lowest_empty_state_percent": {"Ru 4d": 46, "O 2p": 44, "the rest": 10}}, "ground_state": {"method": "r²SCAN+rVV10", "program": "our DFT code", "energy_above_hull_meV_per_atom": 0, "magnetic_order": "antiferromagnetic"}, "run_times": {"this_property": ["Our DFT code, r²SCAN+rVV10 single point with density of states (18 atoms, 75 k-points, 486-point k-mesh for the density of states, spin-polarised): 7.5 min on 16 vCPUs (Intel Xeon)."]}}